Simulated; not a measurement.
{"material": "Cmc2₁ WP₂(021) on F-43m ZnS(110)", "family": "metals on semiconductors and insulators", "design": {"substrate": "ZnS", "film": "WP2", "fit": 1}, "method": "One abrupt interface between two stoichiometric slabs in vacuum, at 0 K, with the film strained to the substrate. Indices are on the axes of each space group's standard setting. Each crystal was relaxed beforehand in r²SCAN+rVV10 in VASP. The learned potential PET-MAD ranked its faces and endings, and with D3 chose the arrangement, and but for magnetic metals and some other magnets set the film's thinning and inner displacements and each slab's far face, which DFT holds as they are. r²SCAN+rVV10 in our DFT code (PAW, 480 eV, dipole correction) relaxed up to 6 Å on each side of the interface, and the same atoms of each slab alone, for up to three pairs of endings. The values are those of the pair with the highest work of separation less the cost of its two cuts, which is the potential's less what the bare slabs gain in DFT. Band edges are those of the unstrained bulk crystals in HSE06, plus any spin–orbit shift from r²SCAN in VASP, lined up by the atoms' potentials in each slab's middle, and followed to the interface along any field there.", "check_against_measurements": {"summary": "The barriers were compared with published measurements on 249 pairs, whatever face was measured and with a pair's two barriers related by its measured gap, and were 0.45 eV off for electrons and 0.53 for holes (root mean square), with the largest misses on wide gaps. Their differences between two substrates under one metal beat predicting none, though for electrons only narrowly without the gaps of over 5 eV, but those between two metals on one substrate didn't: they were 0.44 eV off against 0.38, though 70% of those measured at 0.2 eV or more had the right sign. The works were compared with those of 62 pairs, mostly from liquid drops on ceramics or glass and then raised by 28% (the median by which the solid metals' calculated surface energies exceed their liquids' measured surface tensions), and were 0.76 J/m² too high on average, most of all on nitrides, SiC and diamond, and their differences were worse than predicting none (1.04 against 0.54 J/m²). The dipole is unchecked. Where two metals' barriers were calculated to differ by 0.65 eV or more, the measured difference was typically a third of that, so a ranking of metals is the calculation's, and may not hold in real contacts. The 25 electron barriers that were calculated at 0.6 eV or less, with 1.5 eV or more for holes, were 0.5 eV too low on average. About a fifth of the library was added after this comparison: most of its magnets, ordered alloys and semimetals, every crystal of over 24 atoms, and those with Pr, Nd or a noble gas. Eleven electron barriers with those metals, seven of them Cr's, were then 0.77 eV off, or 0.43 without Cr on BN, which was 2.2 eV too low. Three more were stopped unfinished.", "properties": {"electron barrier": {"bar": "missed, with an error in a change of substrate of 0.63 eV, against a bar of 0.40 and 1.31 for predicting no change", "least_change_taken_as_resolved": "0.65 eV"}, "hole barrier": {"bar": "missed, with an error in a change of substrate of 0.80 eV, against a bar of 0.40 and 1.71 for predicting no change", "least_change_taken_as_resolved": "0.8 eV"}}, "failed": {"a barrier's change between two metals on one substrate": "an error of 0.44 eV, against a bar of 0.40 and 0.38 for predicting no change", "work of separation": "an error in a change of 1.04 J/m², against a bar of 0.45 and 0.54 for predicting no change"}}, "known_limit": "Against measurements of liquid metals on crystals with a gap, this method's works of separation did worse than predicting no change. They are those of ideal, clean faces, and can be many times the measured ones, above all on diamond, SiC and nitrides. Our DFT code often warns that a k-mesh, which is shifted off Γ, lacks the crystal's symmetry. For 107 bulk crystals with that warning, the HSE06 gaps were within 0.1 eV of VASP's. Its effect on the slabs is untested.", "warnings": ["Nothing tests how far the two crystals would react in time, or whether this interface could be grown. Other faces, endings or oxygen contents can give very different values."], "caution": "Some of these results are doubtful; see the notes after them.", "substrate": {"formula": "ZnS", "space_group": "F-43m", "lattice_lengths_A": [5.37, 5.37, 5.37], "face": "(110)", "cells_in_the_ending": 1, "outer_planes_before_relaxing": "ZnS, ZnS at 1.9 Å", "on_the_relaxed_bare_face": "each element's outermost atom lies at a depth of 0.0 Å for S and 0.6 Å for Zn", "hse06_gap_eV": 3.4, "r2scan_rvv10_gap_without_spin_orbit_coupling_eV": 2.7, "spin_orbit_coupling_included": true, "bare_ionisation_energy_eV": 6.79, "bare_electron_affinity_eV": 3.39}, "film": {"formula": "WP2", "space_group": "Cmc2_1", "lattice_lengths_A": [3.172, 11.144, 4.972], "face": "(021)", "cells_in_the_ending": 1, "outer_planes_before_relaxing": "P₂, P at 1.3 Å, W at 1.6 Å, W at 2.1 Å", "on_the_relaxed_bare_face": "each element's outermost atom lies at a depth of 0.0 Å for P and 1.8 Å for W", "note": "The lattice lengths are the unstrained crystal's, and the bare levels the strained film's.", "bare_work_function_eV": 5.26}, "fit": "5 cells of WP₂(021) on 6 of ZnS(110), with [11-2] along [1-10], in 122.4 Å² and 240 atoms; the film is strained by +4.5% and −1.1% in the plane and −0.9% along its normal", "values": {"electron_barrier_eV": 1.57, "hole_barrier_eV": 1.83, "work_of_separation_J_per_m2": 0.61, "shortest_distance_across_A": 2.1, "interface_dipole_eV": 0.3}, "standard_errors": {}, "definitions": {"electron_barrier_eV": "The substrate's conduction edge less the Fermi level.", "hole_barrier_eV": "The Fermi level less the substrate's valence edge.", "work_of_separation_J_per_m2": "The energy to part the interface into two relaxed slabs, with the film still strained.", "shortest_distance_across_A": "The shortest distance between an atom of the substrate and one of the film.", "interface_dipole_eV": "How far joining raises the film's levels against the substrate's, from where a common vacuum level puts them."}, "search": ["the learned potential PET-MAD, with D3's dispersion, relaxed 32 placings, and has a work of separation of 0.64 J/m² for this one", "ZnS ends, before relaxing and in one cell of its face, in ZnS, ZnS at 1.9 Å", "WP₂ ends, before relaxing and in one cell of its face, in P₂, P at 1.3 Å, W at 1.6 Å, W at 2.1 Å"], "other_endings": [], "bonding": "shortest distance across 2.10 Å (P–S, the film's atom first); contacts within 1.17 times their covalent radii and 0.7 Å of both atoms' shortest: P–S 2.5 per nm² at 2.10–2.22 Å, P–Zn 4.9 per nm² at 2.28–2.59 Å", "structure": {"cell_A": [[-7.595, 0.0, 0.0], [-3.798, -16.111, 0.0], [0.0, 0.0, 46.08]], "symbols": "Zn S Zn S Zn S Zn S Zn S Zn S Zn S Zn S Zn S Zn S Zn S Zn S Zn S Zn S Zn S Zn S Zn S Zn S Zn S Zn S Zn S Zn S Zn S Zn S Zn S Zn S Zn S Zn S Zn S Zn S Zn S Zn S Zn S Zn S Zn S Zn S Zn S Zn S Zn S Zn S Zn S Zn S Zn S Zn S Zn S Zn S Zn S Zn S Zn S Zn S Zn S Zn S Zn S Zn S Zn S Zn S Zn S Zn S Zn S Zn S P W W P P P P W W P P P P W W P P P P W W P P P P W W P P P P W W P P P P W W P P P P W W P P P P W W P P P P W W P P P P W W P P P P W W P P P P W W P P P P W W P P P P W W P P P P W W P P P P W W P P P P W W P P P P W W P P P P W W P P P", "substrate_atoms": 120, "positions_from_the_learned_potential_A": [[-5.7, -7.67, 7.13], [-3.8, -6.62, 6.56], [-7.59, -10.74, 8.5], [-5.7, -9.4, 8.6], [-5.7, -8.05, 10.51], [-7.59, -6.69, 10.46], [-3.8, -5.37, 12.38], [-5.7, -9.4, 12.38], [-5.7, -8.06, 14.28], [-3.8, -6.71, 14.28], [-7.6, -10.74, 16.18], [-5.7, -9.4, 16.18], [-5.7, -8.06, 18.08], [-7.6, -6.71, 18.08], [-7.56, -10.84, 20.04], [-5.73, -9.44, 19.9], [-5.82, -8.12, 21.78], [-7.64, -6.64, 21.85], [-7.74, -10.36, 23.75], [-5.82, -9.18, 23.76], [-5.7, -2.3, 7.13], [-3.8, -1.25, 6.56], [-7.59, -5.37, 8.5], [-5.7, -4.03, 8.6], [-5.7, -2.67, 10.51], [-7.59, -1.32, 10.46], [-3.8, -0.0, 12.38], [-5.7, -4.03, 12.38], [-5.7, -2.69, 14.28], [-3.8, -1.34, 14.28], [-7.6, -5.37, 16.18], [-5.7, -4.03, 16.18], [-5.7, -2.69, 18.08], [-7.6, -1.34, 18.08], [-7.6, -5.31, 19.95], [-5.7, -3.97, 20.01], [-5.63, -2.82, 22.05], [-7.53, -1.5, 21.96], [-8.07, -6.05, 24.07], [-5.72, -4.57, 23.8], [-1.9, -7.67, 7.13], [-7.6, -6.62, 6.56], [-3.8, -10.74, 8.5], [-9.49, -9.4, 8.6], [-1.9, -8.05, 10.51], [-3.8, -6.69, 10.46], [-7.6, -5.37, 12.38], [-9.49, -9.4, 12.38], [-1.9, -8.06, 14.28], [-7.6, -6.71, 14.28], [-3.8, -10.74, 16.18], [-9.49, -9.4, 16.18], [-1.9, -8.06, 18.08], [-3.8, -6.71, 18.08], [-3.82, -10.73, 19.95], [-9.46, -9.5, 19.83], [-1.9, -7.99, 21.51], [-3.87, -6.82, 21.55], [-3.9, -10.41, 23.52], [-9.62, -9.09, 23.42], [-1.9, -2.3, 7.13], [-7.6, -1.25, 6.56], [-3.8, -5.37, 8.5], [-1.9, -4.03, 8.6], [-1.9, -2.67, 10.51], [-3.8, -1.32, 10.46], [-0.0, -0.0, 12.38], [-1.9, -4.03, 12.38], [-1.9, -2.69, 14.28], [-7.6, -1.34, 14.28], [-3.8, -5.37, 16.18], [-1.9, -4.03, 16.18], [-1.9, -2.69, 18.08], [-3.8, -1.34, 18.08], [-3.82, -5.27, 19.88], [-1.91, -3.97, 20.03], [-1.92, -2.69, 21.99], [-3.8, -1.36, 22.01], [-3.95, -6.13, 23.66], [-2.05, -4.24, 23.89], [-5.7, -13.04, 7.13], [-3.8, -11.99, 6.56], [-3.8, -0.0, 8.5], [-5.7, -14.77, 8.6], [-5.7, -13.42, 10.51], [-7.59, -12.06, 10.46], [-3.8, -10.74, 12.38], [-5.7, -14.77, 12.38], [-5.7, -13.43, 14.28], [-3.8, -12.08, 14.28], [-3.8, 0.0, 16.18], [-5.7, -14.77, 16.18], [-5.7, -13.43, 18.08], [-7.6, -12.08, 18.08], [-3.79, -0.03, 20.02], [-5.69, -14.79, 20.02], [-5.62, -13.47, 21.98], [-7.52, -12.04, 22.02], [-7.23, -15.96, 23.77], [-5.31, -14.78, 23.85], [-9.5, -13.04, 7.13], [-7.6, -11.99, 6.56], [-7.59, -0.0, 8.5], [-9.49, -14.77, 8.6], [-9.49, -13.42, 10.51], [-3.8, -12.06, 10.46], [-7.6, -10.74, 12.38], [-9.49, -14.77, 12.38], [-9.49, -13.43, 14.28], [-7.6, -12.08, 14.28], [0.0, 0.0, 16.18], [-9.49, -14.77, 16.18], [-9.49, -13.43, 18.08], [-3.8, -12.08, 18.08], [-7.59, -0.05, 20.04], [-9.49, -14.77, 20.04], [-9.47, -13.23, 21.83], [-3.81, -12.02, 21.86], [-7.32, -0.11, 23.8], [-9.39, -14.66, 23.69], [-6.65, -14.9, 39.52], [-5.43, -12.93, 38.69], [-8.39, -13.6, 38.22], [-3.05, -12.41, 38.24], [-5.04, -14.54, 36.93], [-7.12, -15.0, 36.69], [-3.0, -12.39, 36.01], [-8.55, -13.63, 35.17], [-3.99, -14.3, 34.7], [-6.18, -13.12, 34.4], [-8.96, -12.04, 33.29], [-3.47, -12.47, 33.08], [-6.17, -13.08, 32.25], [-4.1, -14.33, 31.51], [-7.19, -15.01, 31.03], [-9.38, -13.82, 30.76], [-4.54, -12.74, 29.64], [-6.62, -13.2, 29.43], [-9.32, -13.81, 28.6], [-7.28, -15.07, 27.81], [-3.55, -12.62, 27.37], [-4.94, -14.55, 27.08], [-7.55, -13.33, 25.98], [-9.61, -13.96, 25.8], [-7.41, -11.68, 39.52], [-6.19, -9.7, 38.69], [-9.15, -10.37, 38.22], [-3.81, -9.19, 38.24], [-5.79, -11.32, 36.93], [-7.88, -11.78, 36.69], [-3.76, -9.17, 36.01], [-9.31, -10.41, 35.17], [-4.75, -11.08, 34.7], [-6.94, -9.89, 34.4], [-2.12, -8.82, 33.29], [-4.22, -9.25, 33.08], [-6.93, -9.86, 32.25], [-4.86, -11.11, 31.51], [-7.95, -11.79, 31.03], [-2.55, -10.59, 30.71], [-5.29, -9.5, 29.63], [-7.38, -9.96, 29.41], [-2.51, -10.59, 28.55], [-8.0, -11.82, 27.9], [-4.3, -9.22, 27.34], [-5.63, -11.29, 27.19], [-8.66, -10.4, 25.98], [-3.23, -10.82, 25.73], [-8.17, -8.46, 39.52], [-6.95, -6.48, 38.69], [-2.32, -7.15, 38.22], [-4.57, -5.96, 38.24], [-6.55, -8.09, 36.93], [-8.64, -8.55, 36.69], [-4.52, -5.95, 36.01], [-2.48, -7.19, 35.17], [-5.51, -7.86, 34.7], [-7.7, -6.67, 34.4], [-2.88, -5.6, 33.29], [-4.98, -6.03, 33.08], [-7.69, -6.64, 32.25], [-5.62, -7.88, 31.51], [-8.71, -8.56, 31.03], [-3.3, -7.37, 30.71], [-6.09, -6.29, 29.64], [-8.17, -6.76, 29.4], [-3.23, -7.34, 28.55], [-8.73, -8.63, 27.78], [-5.1, -6.1, 27.38], [-6.42, -8.09, 27.11], [-9.19, -7.0, 25.96], [-3.76, -7.39, 25.65], [-1.34, -5.24, 39.52], [-7.71, -3.26, 38.69], [-3.08, -3.93, 38.22], [-5.33, -2.74, 38.24], [-7.31, -4.87, 36.93], [-1.8, -5.33, 36.69], [-5.28, -2.73, 36.01], [-3.24, -3.97, 35.17], [-6.26, -4.64, 34.7], [-0.87, -3.45, 34.4], [-3.64, -2.38, 33.29], [-5.74, -2.8, 33.08], [-0.85, -3.42, 32.25], [-6.38, -4.66, 31.51], [-1.88, -5.34, 31.03], [-4.07, -4.14, 30.73], [-6.89, -3.06, 29.66], [-1.37, -3.53, 29.39], [-4.06, -4.12, 28.56], [-1.99, -5.32, 27.79], [-5.94, -2.83, 27.4], [-7.25, -4.84, 27.17], [-2.75, -3.87, 25.92], [-4.92, -4.27, 25.76], [-2.09, -2.01, 39.52], [-0.88, -0.04, 38.69], [-3.84, -0.71, 38.22], [-9.88, -15.63, 38.24], [-0.48, -1.65, 36.93], [-2.56, -2.11, 36.69], [-9.83, -15.62, 36.01], [-4.0, -0.74, 35.17], [-7.02, -1.41, 34.7], [-1.63, -0.23, 34.4], [-8.2, -15.26, 33.29], [-10.3, -15.69, 33.08], [-1.61, -0.19, 32.25], [-7.14, -1.44, 31.51], [-2.64, -2.12, 31.03], [-4.82, -0.93, 30.72], [-3.83, -15.96, 29.65], [-2.11, -0.31, 29.37], [-4.81, -0.91, 28.57], [-2.76, -2.13, 27.7], [-10.44, -15.69, 27.4], [-0.44, -1.6, 27.15], [-3.66, -0.61, 25.95], [-5.85, -1.13, 25.64]], "relaxed_positions_A": [[-5.7, -7.67, 7.13], [-3.8, -6.62, 6.56], [-7.59, -10.74, 8.5], [-5.7, -9.4, 8.6], [-5.7, -8.05, 10.51], [-7.59, -6.69, 10.46], [-3.8, -5.37, 12.38], [-5.7, -9.4, 12.38], [-5.7, -8.06, 14.28], [-3.8, -6.71, 14.28], [-7.6, -10.74, 16.18], [-5.7, -9.4, 16.18], [-5.7, -8.06, 18.08], [-7.6, -6.71, 18.08], [-7.59, -10.86, 20.04], [-5.74, -9.49, 19.84], [-5.89, -8.08, 21.58], [-7.7, -6.61, 21.83], [-7.75, -10.35, 23.75], [-5.81, -9.11, 23.61], [-5.7, -2.3, 7.13], [-3.8, -1.25, 6.56], [-7.59, -5.37, 8.5], [-5.7, -4.03, 8.6], [-5.7, -2.67, 10.51], [-7.59, -1.32, 10.46], [-3.8, 0.0, 12.38], [-5.7, -4.03, 12.38], [-5.7, -2.69, 14.28], [-3.8, -1.34, 14.28], [-7.6, -5.37, 16.18], [-5.7, -4.03, 16.18], [-5.7, -2.69, 18.08], [-7.6, -1.34, 18.08], [-7.63, -5.28, 19.93], [-5.71, -3.96, 20.01], [-5.59, -2.84, 22.07], [-7.49, -1.49, 21.94], [-8.32, -6.05, 24.02], [-5.62, -4.63, 23.81], [-1.9, -7.67, 7.13], [-7.6, -6.62, 6.56], [-3.8, -10.74, 8.5], [-9.49, -9.4, 8.6], [-1.9, -8.05, 10.51], [-3.8, -6.69, 10.46], [-7.6, -5.37, 12.38], [-9.49, -9.4, 12.38], [-1.9, -8.06, 14.28], [-7.6, -6.71, 14.28], [-3.8, -10.74, 16.18], [-9.49, -9.4, 16.18], [-1.9, -8.06, 18.08], [-3.8, -6.71, 18.08], [-3.8, -10.74, 19.96], [-9.46, -9.5, 19.83], [-1.96, -7.98, 21.49], [-3.91, -6.78, 21.59], [-3.87, -10.38, 23.53], [-9.6, -9.04, 23.43], [-1.9, -2.3, 7.13], [-7.6, -1.25, 6.56], [-3.8, -5.37, 8.5], [-1.9, -4.03, 8.6], [-1.9, -2.67, 10.51], [-3.8, -1.32, 10.46], [0.0, 0.0, 12.38], [-1.9, -4.03, 12.38], [-1.9, -2.69, 14.28], [-7.6, -1.34, 14.28], [-3.8, -5.37, 16.18], [-1.9, -4.03, 16.18], [-1.9, -2.69, 18.08], [-3.8, -1.34, 18.08], [-3.83, -5.26, 19.89], [-1.93, -3.95, 20.04], [-1.9, -2.67, 22.02], [-3.78, -1.35, 22.02], [-4.66, -6.85, 23.74], [-1.57, -3.85, 24.15], [-5.7, -13.04, 7.13], [-3.8, -11.99, 6.56], [-3.8, -0.0, 8.5], [-5.7, -14.77, 8.6], [-5.7, -13.42, 10.51], [-7.59, -12.06, 10.46], [-3.8, -10.74, 12.38], [-5.7, -14.77, 12.38], [-5.7, -13.43, 14.28], [-3.8, -12.08, 14.28], [-3.8, 0.0, 16.18], [-5.7, -14.77, 16.18], [-5.7, -13.43, 18.08], [-7.6, -12.08, 18.08], [-3.79, -0.02, 20.02], [-5.68, -14.79, 20.02], [-5.6, -13.47, 21.99], [-7.5, -12.03, 22.04], [-7.13, -15.97, 23.78], [-5.25, -14.75, 23.86], [-9.5, -13.04, 7.13], [-7.6, -11.99, 6.56], [-7.59, -0.0, 8.5], [-9.49, -14.77, 8.6], [-9.49, -13.42, 10.51], [-3.8, -12.06, 10.46], [-7.6, -10.74, 12.38], [-9.49, -14.77, 12.38], [-9.49, -13.43, 14.28], [-7.6, -12.08, 14.28], [0.0, 0.0, 16.18], [-9.49, -14.77, 16.18], [-9.49, -13.43, 18.08], [-3.8, -12.08, 18.08], [-7.57, -0.03, 20.04], [-9.48, -14.75, 20.05], [-9.46, -13.23, 21.87], [-3.8, -12.0, 21.88], [-7.28, -0.14, 23.79], [-9.36, -14.68, 23.72], [-6.65, -14.94, 39.57], [-5.43, -12.96, 38.75], [-8.39, -13.63, 38.27], [-3.05, -12.44, 38.3], [-5.03, -14.58, 36.99], [-7.12, -15.03, 36.74], [-3.0, -12.43, 36.06], [-8.55, -13.67, 35.23], [-3.99, -14.34, 34.76], [-6.18, -13.15, 34.45], [-8.96, -12.08, 33.35], [-3.46, -12.51, 33.13], [-6.17, -13.12, 32.31], [-4.1, -14.36, 31.57], [-7.19, -15.05, 31.09], [-9.39, -13.86, 30.79], [-4.55, -12.77, 29.67], [-6.64, -13.23, 29.49], [-9.33, -13.85, 28.62], [-7.28, -15.09, 27.84], [-3.54, -12.58, 27.39], [-4.93, -14.59, 27.16], [-7.6, -13.38, 25.99], [-9.68, -13.98, 25.8], [-7.41, -11.72, 39.57], [-6.19, -9.74, 38.75], [-9.15, -10.41, 38.27], [-3.81, -9.22, 38.3], [-5.79, -11.35, 36.99], [-7.88, -11.81, 36.74], [-3.76, -9.21, 36.06], [-9.31, -10.45, 35.23], [-4.75, -11.12, 34.76], [-6.94, -9.93, 34.45], [-2.12, -8.86, 33.35], [-4.22, -9.29, 33.13], [-6.93, -9.9, 32.31], [-4.86, -11.14, 31.57], [-7.95, -11.82, 31.09], [-2.56, -10.63, 30.77], [-5.31, -9.55, 29.67], [-7.39, -9.99, 29.47], [-2.5, -10.61, 28.62], [-8.03, -11.86, 27.93], [-4.28, -9.33, 27.39], [-5.67, -11.34, 27.23], [-8.6, -10.42, 25.99], [-3.16, -10.83, 25.73], [-8.17, -8.49, 39.57], [-6.95, -6.52, 38.75], [-2.32, -7.19, 38.27], [-4.57, -6.0, 38.3], [-6.55, -8.13, 36.99], [-8.64, -8.59, 36.74], [-4.52, -5.99, 36.06], [-2.48, -7.22, 35.23], [-5.5, -7.9, 34.76], [-7.7, -6.71, 34.45], [-2.88, -5.63, 33.35], [-4.98, -6.06, 33.13], [-7.69, -6.68, 32.31], [-5.62, -7.92, 31.57], [-8.71, -8.6, 31.09], [-3.31, -7.41, 30.77], [-6.09, -6.33, 29.68], [-8.17, -6.79, 29.46], [-3.24, -7.4, 28.61], [-8.75, -8.64, 27.82], [-5.07, -6.1, 27.42], [-6.41, -8.13, 27.18], [-9.26, -7.02, 25.97], [-3.79, -7.49, 25.75], [-1.33, -5.27, 39.57], [-7.71, -3.3, 38.75], [-3.08, -3.97, 38.27], [-5.33, -2.78, 38.3], [-7.31, -4.91, 36.99], [-1.8, -5.37, 36.74], [-5.27, -2.76, 36.06], [-3.24, -4.0, 35.23], [-6.26, -4.67, 34.76], [-0.87, -3.49, 34.45], [-3.64, -2.41, 33.35], [-5.74, -2.84, 33.13], [-0.85, -3.45, 32.31], [-6.38, -4.7, 31.57], [-1.88, -5.38, 31.09], [-4.08, -4.18, 30.78], [-6.87, -3.1, 29.69], [-1.36, -3.55, 29.46], [-4.05, -4.15, 28.61], [-1.98, -5.35, 27.85], [-5.92, -2.86, 27.42], [-7.24, -4.87, 27.25], [-2.69, -3.88, 25.96], [-4.86, -4.3, 25.74], [-2.09, -2.05, 39.57], [-0.88, -0.07, 38.75], [-3.83, -0.74, 38.27], [-9.88, -15.67, 38.3], [-0.48, -1.69, 36.99], [-2.56, -2.15, 36.74], [-9.83, -15.65, 36.06], [-4.0, -0.78, 35.23], [-7.02, -1.45, 34.76], [-1.63, -0.26, 34.45], [-8.2, -15.3, 33.35], [-10.3, -15.73, 33.13], [-1.61, -0.23, 32.31], [-7.14, -1.47, 31.57], [-2.64, -2.16, 31.09], [-4.84, -0.97, 30.77], [-3.82, -15.99, 29.68], [-2.12, -0.31, 29.44], [-4.82, -0.94, 28.62], [-2.77, -2.18, 27.79], [-10.41, -15.77, 27.41], [-0.44, -1.66, 27.21], [-3.61, -0.65, 25.94], [-5.77, -1.17, 25.63]], "largest_force_eV_per_A": 0.063}, "notes_on_the_results": {"warnings": ["The joined cell has rearranged, moving an atom of Zn in ZnS by 1.7 Å, and another search could end elsewhere."]}, "run_times": ["structure search with the learned potential PET-MAD and D3 (240 atoms): 506 s on 16 vCPUs (AMD EPYC).", "r²SCAN+rVV10 potentials and edges of a bulk crystal in our DFT code (2 atoms): 4 s on 16 vCPUs (AMD EPYC).", "HSE06 band edges of a bulk crystal in our DFT code (2 atoms): 9 s on 16 vCPUs (Intel Xeon).", "r²SCAN+rVV10 relaxation of a slab in our DFT code, 3 runs (120 to 240 atoms): 78 to 952 s each on 16 vCPUs (AMD EPYC, Intel Xeon).", "r²SCAN+rVV10 single point of a slab in our DFT code (240 atoms): 263 s on 60 vCPUs (Intel Xeon).", "r²SCAN+rVV10 single point of a slab in our DFT code, 2 runs (120 atoms): 100 to 128 s each on 16 vCPUs (Intel Xeon)."]}